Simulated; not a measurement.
{"material": "amorphous Si₅₂Al₄₈ oxynitride with 22% N", "family": "silicate, aluminate and oxynitride glasses", "design": {"Al": 48, "Mg": 0, "Sr": 0, "La": 0, "Y": 0, "Sc": 0, "Ta": 0, "Ti": 0, "nitrogen": 22}, "nominal_atomic_percent": {"Si": 20.11, "Al": 18.56, "O": 47.83, "N": 13.49}, "method": "One small cell of this glass, which a learned potential quenched from the melt. r²SCAN in the DFT code relaxed the atoms without spin, in a cell whose volume the potential had set, and HSE06 was run on the result. A gap lies between a cell's highest filled and lowest empty levels at Γ, so tail and defect states count. The formation energy is from the elements' crystals and O₂ and N₂ molecules, with no correction. The quench is many orders of magnitude faster than any real melt's, and the glass has no hydrogen or pores, so a deposited film may be denser or lighter. This composition may crystallise, unmix or lose nitrogen when it is really melted.", "check_against_measurements": "None of these values has been checked against measurements.", "atoms_in_the_cell": {"Al": 15, "N": 11, "O": 38, "Si": 16}, "shows_crystalline_order": false, "formation_energy_ev_per_atom": -2.519, "r2scan_gap_ev": 3.883, "hse06_gap_ev": 4.806, "relaxation": {"converged": true, "steps": 14, "energy_change_ev": -0.182, "largest_force_left_ev_per_angstrom": 0.026}, "structure_from_the_learned_potential": {"cubic_cell_side_angstrom": 9.966, "positions_angstrom": {"Al": [[8.066, 9.05, 3.365], [8.144, 1.599, 1.73], [5.175, 0.843, 2.847], [4.131, 3.036, 8.312], [0.576, 9.958, 1.243], [9.9, 1.082, 5.501], [1.76, 2.834, 6.39], [6.205, 3.234, 6.199], [5.753, 7.748, 2.78], [7.051, 0.195, 5.799], [2.357, 5.61, 8.178], [6.476, 3.799, 2.394], [7.474, 7.15, 6.392], [8.794, 6.325, 2.618], [9.665, 2.472, 8.76]], "N": [[1.129, 9.669, 5.081], [5.169, 4.782, 5.842], [8.516, 4.078, 8.744], [9.75, 5.854, 1.106], [3.409, 2.168, 6.849], [3.746, 0.896, 4.167], [0.185, 4.659, 4.176], [8.037, 1.697, 9.727], [0.282, 6.556, 8.682], [1.188, 2.207, 4.563], [1.644, 4.63, 6.728]], "O": [[3.238, 2.737, 9.771], [3.993, 9.482, 6.512], [1.061, 8.358, 0.816], [5.036, 4.142, 3.211], [0.813, 1.499, 0.128], [6.238, 9.449, 3.28], [5.034, 7.88, 1.216], [9.443, 7.807, 3.807], [2.862, 5.044, 4.289], [1.672, 8.679, 7.818], [8.858, 9.958, 1.957], [0.275, 1.949, 7.115], [6.016, 3.025, 8.089], [1.43, 6.933, 5.311], [8.28, 5.89, 5.588], [5.772, 1.481, 5.75], [7.776, 4.843, 3.191], [9.171, 9.182, 8.96], [2.423, 6.14, 9.904], [8.429, 0.454, 4.701], [9.394, 8.075, 6.546], [7.802, 3.311, 5.443], [4.922, 6.707, 3.88], [4.076, 4.828, 8.252], [6.518, 9.364, 9.54], [3.961, 9.015, 9.055], [7.66, 0.551, 7.373], [9.285, 2.681, 2.486], [1.678, 0.492, 2.452], [3.586, 6.957, 7.309], [1.755, 3.335, 2.031], [0.885, 3.859, 9.476], [6.535, 3.886, 0.658], [6.879, 8.476, 5.531], [4.694, 0.519, 1.201], [6.276, 6.575, 7.555], [7.476, 7.464, 2.525], [6.615, 2.01, 2.575]], "Si": [[9.584, 5.116, 9.502], [2.05, 0.704, 3.985], [1.814, 2.818, 0.495], [5.031, 9.194, 0.31], [0.641, 3.226, 3.25], [4.906, 5.811, 7.186], [4.129, 1.021, 5.831], [1.055, 6.834, 0.39], [8.478, 4.583, 4.717], [7.175, 3.232, 9.314], [3.305, 8.591, 7.666], [7.777, 0.154, 8.911], [1.527, 5.312, 5.188], [0.425, 8.154, 5.114], [4.496, 5.199, 4.282], [0.139, 8.156, 8.057]]}}, "structure_relaxed_by_dft": {"cubic_cell_side_angstrom": 9.966, "positions_angstrom": {"Al": [[8.141, 9.047, 3.287], [8.163, 1.62, 1.701], [5.23, 0.822, 2.855], [4.094, 2.953, 8.35], [0.628, 0.045, 1.22], [9.923, 1.052, 5.471], [1.767, 2.863, 6.341], [6.168, 3.207, 6.213], [5.816, 7.723, 2.785], [7.061, 0.101, 5.826], [2.182, 5.556, 8.241], [6.473, 3.777, 2.421], [6.898, 6.832, 6.246], [8.863, 6.314, 2.65], [9.667, 2.466, 8.733]], "N": [[1.205, 9.722, 4.974], [5.189, 4.849, 5.905], [8.531, 4.055, 8.776], [9.753, 5.895, 1.078], [3.425, 2.184, 6.814], [3.793, 0.909, 4.15], [0.155, 4.741, 4.137], [8.025, 1.687, 9.713], [0.33, 6.572, 8.657], [1.197, 2.257, 4.521], [1.6, 4.653, 6.678]], "O": [[3.242, 2.653, 9.832], [3.958, 9.461, 6.521], [1.089, 8.395, 0.861], [5.061, 4.046, 3.323], [0.774, 1.592, 0.114], [6.299, 9.421, 3.317], [5.058, 7.842, 1.249], [9.517, 7.841, 3.76], [2.887, 5.051, 4.286], [1.705, 8.731, 7.906], [8.911, 0.037, 1.925], [0.292, 1.95, 7.079], [5.981, 3.023, 8.119], [1.511, 6.973, 5.214], [8.185, 5.923, 5.604], [5.781, 1.433, 5.779], [7.742, 4.867, 3.206], [9.189, 9.168, 8.921], [2.433, 6.179, 9.935], [8.437, 0.367, 4.72], [9.562, 8.23, 6.467], [7.76, 3.339, 5.442], [5.051, 6.657, 3.916], [3.898, 4.727, 8.302], [6.566, 9.302, 9.535], [4.017, 8.976, 9.072], [7.673, 0.591, 7.367], [9.266, 2.725, 2.466], [1.759, 0.622, 2.365], [3.488, 6.914, 7.351], [1.713, 3.441, 2.001], [0.967, 3.942, 9.374], [6.536, 3.879, 0.68], [6.707, 8.41, 5.747], [4.795, 0.489, 1.197], [6.095, 6.459, 7.753], [7.54, 7.46, 2.516], [6.65, 1.996, 2.572]], "Si": [[9.572, 5.158, 9.488], [2.098, 0.78, 3.915], [1.806, 2.885, 0.488], [5.09, 9.137, 0.318], [0.613, 3.28, 3.224], [4.732, 5.737, 7.321], [4.137, 0.99, 5.832], [1.062, 6.891, 0.386], [8.442, 4.62, 4.72], [7.165, 3.225, 9.33], [3.314, 8.568, 7.704], [7.794, 0.134, 8.889], [1.539, 5.36, 5.157], [0.505, 8.205, 5.063], [4.516, 5.184, 4.314], [0.166, 8.172, 7.986]]}}, "run_times": ["a learned potential's quench at 7 K/ps in LAMMPS, 4 melts to a run, 4 runs (398 to 401 atoms): 3,716 to 3,950 s each on 4 vCPUs (AMD EPYC).", "a learned potential's quench of 6 small cells in LAMMPS (80 atoms): 236 s on 4 vCPUs (AMD EPYC).", "r²SCAN relaxation, 6 runs (78 to 83 atoms): 14 to 52 s each on 16 vCPUs (AMD EPYC, Intel Xeon).", "r²SCAN single point, 6 runs (78 to 83 atoms): 5 to 7 s each on 16 vCPUs (AMD EPYC).", "HSE06 single point, 6 runs (78 to 83 atoms): 10 to 15 s each on 16 vCPUs (AMD EPYC)."]}